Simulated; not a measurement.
{"material": "Fm-3m Ag(110) on Pbam Bi₂Al₄O₉(100)", "family": "metals on semiconductors and insulators", "design": {"substrate": "Bi2Al4O9", "film": "Ag", "fit": 1}, "method": "One abrupt interface between two stoichiometric slabs in vacuum, at 0 K, with the film strained to the substrate. Indices are on the axes of each space group's standard setting. Each crystal was relaxed beforehand in r²SCAN+rVV10 in VASP. The learned potential PET-MAD ranked its faces and endings, and with D3 chose the arrangement, and but for magnetic metals and some other magnets set the film's thinning and inner displacements and each slab's far face, which DFT holds as they are. r²SCAN+rVV10 in our DFT code (PAW, 480 eV, dipole correction) relaxed up to 6 Å on each side of the interface, and the same atoms of each slab alone, for up to three pairs of endings. The values are those of the pair with the highest work of separation less the cost of its two cuts, which is the potential's less what the bare slabs gain in DFT. Band edges are those of the unstrained bulk crystals in HSE06, plus any spin–orbit shift from r²SCAN in VASP, lined up by the atoms' potentials in each slab's middle, and followed to the interface along any field there.", "check_against_measurements": {"summary": "The barriers were compared with published measurements on 249 pairs, whatever face was measured and with a pair's two barriers related by its measured gap, and were 0.45 eV off for electrons and 0.53 for holes (root mean square), with the largest misses on wide gaps. Their differences between two substrates under one metal beat predicting none, though for electrons only narrowly without the gaps of over 5 eV, but those between two metals on one substrate didn't: they were 0.44 eV off against 0.38, though 70% of those measured at 0.2 eV or more had the right sign. The works were compared with those of 62 pairs, mostly from liquid drops on ceramics or glass and then raised by 28% (the median by which the solid metals' calculated surface energies exceed their liquids' measured surface tensions), and were 0.76 J/m² too high on average, most of all on nitrides, SiC and diamond, and their differences were worse than predicting none (1.04 against 0.54 J/m²). The dipole is unchecked. Where two metals' barriers were calculated to differ by 0.65 eV or more, the measured difference was typically a third of that, so a ranking of metals is the calculation's, and may not hold in real contacts. The 25 electron barriers that were calculated at 0.6 eV or less, with 1.5 eV or more for holes, were 0.5 eV too low on average. About a fifth of the library was added after this comparison: most of its magnets, ordered alloys and semimetals, every crystal of over 24 atoms, and those with Pr, Nd or a noble gas. Eleven electron barriers with those metals, seven of them Cr's, were then 0.77 eV off, or 0.43 without Cr on BN, which was 2.2 eV too low. Three more were stopped unfinished.", "properties": {"electron barrier": {"bar": "missed, with an error in a change of substrate of 0.63 eV, against a bar of 0.40 and 1.31 for predicting no change", "least_change_taken_as_resolved": "0.65 eV"}, "hole barrier": {"bar": "missed, with an error in a change of substrate of 0.80 eV, against a bar of 0.40 and 1.71 for predicting no change", "least_change_taken_as_resolved": "0.8 eV"}}, "failed": {"a barrier's change between two metals on one substrate": "an error of 0.44 eV, against a bar of 0.40 and 0.38 for predicting no change", "work of separation": "an error in a change of 1.04 J/m², against a bar of 0.45 and 0.54 for predicting no change"}}, "known_limit": "Against measurements of liquid metals on crystals with a gap, this method's works of separation did worse than predicting no change. They are those of ideal, clean faces, and can be many times the measured ones, above all on diamond, SiC and nitrides.", "warnings": ["Only those faces of Bi₂Al₄O₉ that have small cells were tried, so it may have one of lower energy.", "Nothing tests how far the two crystals would react in time, or whether this interface could be grown. Other faces, endings or oxygen contents can give very different values."], "caution": "Some of these results are doubtful; see the notes after them.", "substrate": {"formula": "Bi2Al4O9", "space_group": "Pbam", "lattice_lengths_A": [7.695, 8.102, 5.677], "face": "(100)", "cells_in_the_ending": 1, "outer_planes_before_relaxing": "Bi, AlO₄ at 1.5 Å, Al₂O at 2.6 Å", "on_the_relaxed_bare_face": "each element's outermost atom lies at a depth of 0.0 Å for Bi, 1.2 Å for O and 2.1 Å for Al", "hse06_gap_eV": 3.86, "r2scan_rvv10_gap_without_spin_orbit_coupling_eV": 3.17, "spin_orbit_coupling_included": true, "bare_ionisation_energy_eV": 5.77, "bare_electron_affinity_eV": 1.91}, "film": {"formula": "Ag", "space_group": "Fm-3m", "lattice_lengths_A": [4.083, 4.083, 4.083], "face": "(110)", "cells_in_the_ending": 1, "outer_planes_before_relaxing": "Ag, Ag at 1.4 Å, Ag at 2.9 Å", "note": "The lattice lengths are the unstrained crystal's, and the bare levels the strained film's.", "bare_work_function_eV": 4.24}, "fit": "4 cells of Ag(110) on 1 of Bi₂Al₄O₉(100), with [1-10] along [001], in 46.0 Å² and 107 atoms; the film is strained by −0.8% and −1.7% in the plane and +1.2% along its normal", "values": {"electron_barrier_eV": 1.25, "hole_barrier_eV": 2.61, "work_of_separation_J_per_m2": 0.85, "shortest_distance_across_A": 2.35, "interface_dipole_eV": 1.08}, "standard_errors": {}, "definitions": {"electron_barrier_eV": "The substrate's conduction edge less the Fermi level.", "hole_barrier_eV": "The Fermi level less the substrate's valence edge.", "work_of_separation_J_per_m2": "The energy to part the interface into two relaxed slabs, with the film still strained.", "shortest_distance_across_A": "The shortest distance between an atom of the substrate and one of the film.", "interface_dipole_eV": "How far joining raises the film's levels against the substrate's, from where a common vacuum level puts them."}, "search": ["the learned potential PET-MAD, with D3's dispersion, relaxed 32 placings, and has a work of separation of 0.80 J/m² for this one", "Bi₂Al₄O₉ ends, before relaxing and in one cell of its face, in Bi, AlO₄ at 1.5 Å, Al₂O at 2.6 Å"], "other_endings": [], "bonding": "shortest distance across 2.35 Å (Ag–O, the film's atom first); contacts within 1.17 times their covalent radii and 0.7 Å of both atoms' shortest: Ag–O 4.3 per nm² at 2.35–2.38 Å, Ag–Bi 6.5 per nm² at 2.95–3.06 Å", "structure": {"cell_A": [[5.677, 0.0, 0.0], [0.0, 8.102, 0.0], [0.0, 0.0, 44.8]], "symbols": "Bi Al O O O O Al Al O O O O O Al Bi Bi Al O O O O Al Al O O O O O Al Bi Bi Al O O O O Al Al O O O O O Al Bi Bi Al O O O O Al Al O O O O O Al Bi Bi Al O O O O Al Al O O O O O Al Bi Ag Ag Ag Ag Ag Ag Ag Ag Ag Ag Ag Ag Ag Ag Ag Ag Ag Ag Ag Ag Ag Ag Ag Ag Ag Ag Ag Ag Ag Ag Ag Ag", "substrate_atoms": 75, "positions_from_the_learned_potential_A": [[0.0, 1.06, 6.54], [2.84, 2.26, 8.63], [0.0, 7.5, 7.75], [2.84, 7.45, 7.95], [1.37, 1.79, 7.86], [4.3, 1.78, 7.86], [4.24, 7.83, 8.91], [1.44, 7.83, 8.91], [2.84, 3.84, 9.25], [4.23, 6.4, 10.06], [1.45, 6.4, 10.06], [2.83, 0.95, 9.95], [5.68, 0.48, 9.99], [2.84, 5.3, 10.18], [5.68, 2.69, 10.31], [5.68, 6.75, 11.58], [2.84, 1.32, 11.72], [0.0, 4.59, 11.77], [2.84, 4.76, 11.85], [4.27, 2.36, 11.9], [1.41, 2.36, 11.9], [1.48, 4.05, 12.87], [4.2, 4.05, 12.87], [2.84, 0.0, 12.87], [1.42, 5.72, 13.84], [4.26, 5.72, 13.84], [2.84, 3.34, 13.93], [0.0, 3.5, 13.97], [2.84, 6.79, 14.01], [0.0, 1.34, 14.15], [0.0, 5.39, 15.43], [2.84, 2.74, 15.57], [0.0, 7.55, 15.61], [2.84, 7.4, 15.66], [1.42, 1.67, 15.74], [4.26, 1.67, 15.74], [4.2, 0.0, 16.72], [1.48, 0.0, 16.72], [2.84, 4.05, 16.72], [4.26, 6.43, 17.69], [1.42, 6.43, 17.69], [2.84, 0.71, 17.77], [0.0, 0.55, 17.82], [2.84, 5.36, 17.86], [0.0, 2.71, 18.0], [0.0, 6.76, 19.28], [2.84, 1.31, 19.42], [0.0, 4.61, 19.46], [2.84, 4.76, 19.51], [4.26, 2.38, 19.59], [1.42, 2.38, 19.59], [1.48, 4.05, 20.56], [4.2, 4.05, 20.56], [2.84, 0.0, 20.56], [1.42, 5.73, 21.54], [4.26, 5.73, 21.54], [2.84, 3.34, 21.6], [0.0, 3.5, 21.67], [2.84, 6.78, 21.68], [0.0, 1.34, 21.85], [0.0, 5.38, 23.12], [2.84, 2.77, 23.25], [0.0, 7.6, 23.38], [2.84, 7.19, 23.46], [1.46, 1.66, 23.39], [4.22, 1.66, 23.39], [4.24, 0.18, 24.49], [1.44, 0.17, 24.48], [2.84, 4.21, 24.23], [4.31, 6.45, 25.42], [1.38, 6.45, 25.42], [2.84, 0.68, 25.51], [0.0, 0.62, 25.6], [2.84, 5.81, 24.75], [0.0, 6.96, 26.95], [4.33, 6.44, 38.26], [2.91, 0.37, 36.91], [4.33, 6.44, 35.41], [2.91, 0.37, 33.96], [4.32, 6.45, 32.51], [2.92, 0.39, 31.0], [4.28, 6.52, 29.6], [2.87, 0.6, 27.75], [4.33, 2.39, 38.26], [2.91, 4.42, 36.91], [4.33, 2.39, 35.41], [2.91, 4.42, 33.96], [4.33, 2.39, 32.49], [2.91, 4.4, 31.02], [4.33, 2.29, 29.52], [2.91, 4.38, 28.15], [1.49, 6.44, 38.26], [0.07, 0.37, 36.91], [1.49, 6.44, 35.41], [0.07, 0.37, 33.96], [1.5, 6.45, 32.5], [0.08, 0.36, 31.04], [1.55, 6.54, 29.56], [0.16, 2.11, 27.15], [1.49, 2.39, 38.26], [0.07, 4.42, 36.91], [1.49, 2.39, 35.41], [0.07, 4.42, 33.96], [1.5, 2.39, 32.49], [0.07, 4.43, 31.13], [1.49, 2.31, 29.56], [0.08, 4.44, 28.39]], "relaxed_positions_A": [[0.0, 1.06, 6.54], [2.84, 2.26, 8.63], [0.0, 7.5, 7.75], [2.84, 7.45, 7.95], [1.37, 1.79, 7.86], [4.3, 1.78, 7.86], [4.24, 7.83, 8.91], [1.44, 7.83, 8.91], [2.84, 3.84, 9.25], [4.23, 6.4, 10.06], [1.45, 6.4, 10.06], [2.83, 0.95, 9.95], [5.68, 0.48, 9.99], [2.84, 5.3, 10.18], [5.68, 2.69, 10.31], [5.68, 6.75, 11.58], [2.84, 1.32, 11.72], [0.0, 4.59, 11.77], [2.84, 4.76, 11.85], [4.27, 2.36, 11.9], [1.41, 2.36, 11.9], [1.48, 4.05, 12.87], [4.2, 4.05, 12.87], [2.84, 0.0, 12.87], [1.42, 5.72, 13.84], [4.26, 5.72, 13.84], [2.84, 3.34, 13.93], [0.0, 3.5, 13.97], [2.84, 6.79, 14.01], [0.0, 1.34, 14.15], [0.0, 5.39, 15.43], [2.84, 2.74, 15.57], [0.0, 7.55, 15.61], [2.84, 7.4, 15.66], [1.42, 1.67, 15.74], [4.26, 1.67, 15.74], [4.2, 0.0, 16.72], [1.48, 0.0, 16.72], [2.84, 4.05, 16.72], [4.26, 6.43, 17.69], [1.42, 6.43, 17.69], [2.84, 0.71, 17.77], [0.0, 0.55, 17.82], [2.84, 5.36, 17.86], [0.0, 2.71, 18.0], [0.0, 6.76, 19.28], [2.84, 1.31, 19.42], [0.0, 4.61, 19.46], [2.84, 4.76, 19.51], [4.26, 2.38, 19.59], [1.42, 2.38, 19.59], [1.48, 4.05, 20.56], [4.2, 4.05, 20.56], [2.84, 0.0, 20.56], [1.41, 5.74, 21.54], [4.26, 5.74, 21.54], [2.84, 3.36, 21.6], [-0.0, 3.52, 21.68], [2.84, 6.78, 21.7], [-0.01, 1.35, 21.87], [-0.0, 5.42, 23.14], [2.83, 2.78, 23.25], [-0.02, 7.62, 23.37], [2.82, 7.19, 23.46], [1.46, 1.66, 23.39], [4.21, 1.68, 23.4], [4.26, 0.22, 24.54], [1.42, 0.14, 24.47], [2.8, 4.21, 24.26], [4.3, 6.53, 25.42], [1.35, 6.48, 25.4], [2.81, 0.72, 25.51], [0.03, 0.69, 25.63], [2.84, 5.83, 24.79], [0.01, 7.09, 27.0], [4.32, 6.28, 38.11], [2.9, 0.2, 36.76], [4.33, 6.28, 35.25], [2.9, 0.2, 33.81], [4.32, 6.29, 32.35], [2.91, 0.23, 30.83], [4.28, 6.27, 29.46], [2.91, 0.18, 27.83], [4.32, 2.23, 38.11], [2.9, 4.25, 36.76], [4.33, 2.23, 35.25], [2.9, 4.25, 33.81], [4.33, 2.22, 32.32], [2.91, 4.21, 30.91], [4.33, 2.15, 29.31], [2.92, 4.28, 28.01], [1.48, 6.28, 38.11], [0.07, 0.2, 36.76], [1.49, 6.28, 35.25], [0.07, 0.2, 33.81], [1.48, 6.28, 32.33], [0.06, 0.21, 30.87], [1.52, 6.29, 29.47], [1.55, 2.43, 26.53], [1.48, 2.23, 38.11], [0.07, 4.25, 36.76], [1.49, 2.23, 35.25], [0.07, 4.25, 33.81], [1.48, 2.21, 32.31], [0.06, 4.24, 30.89], [1.47, 2.15, 29.33], [0.07, 4.2, 28.02]], "largest_force_eV_per_A": 0.018}, "notes_on_the_results": {"warnings": ["The joined cell has rearranged, moving an atom of Ag in Ag by 3.0 Å, and another search could end elsewhere."]}, "run_times": ["structure search with the learned potential PET-MAD and D3 (107 atoms): 221 s on 16 vCPUs (Intel Xeon).", "r²SCAN+rVV10 potentials and edges of a bulk crystal in our DFT code (30 atoms): 7 s on 16 vCPUs (AMD EPYC).", "HSE06 band edges of a bulk crystal in our DFT code (30 atoms): 16 s on 60 vCPUs (AMD EPYC).", "r²SCAN+rVV10 relaxation of a slab in our DFT code, 3 runs (32 to 107 atoms): 24 to 1,233 s each on 16 vCPUs (AMD EPYC).", "r²SCAN+rVV10 single point of a slab in our DFT code, 3 runs (32 to 107 atoms): 50 to 222 s each on 16 vCPUs (AMD EPYC)."]}